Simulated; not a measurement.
{"series": "Thermal ALD from Co(iPr-amd)2 and SiCl4 and then H2", "what_changes": "the film or its face", "about": "These values are gathered from the members' own records, and the series may have further members that aren't given here. A pair of members is compared in the methods that have both. The methods disagree on it if two put it in opposite orders, each by more than any stated margin, and it's otherwise too close to tell if one is within that margin. Signs are counted likewise. A percentage is null where the mean size is within the margin. Agreement between methods doesn't show that they're right.", "quantities": [{"quantity": "the lowest temperature at which the film grows, limited or not, in K", "methods_and_checks": ["Our own mean-field simulations of thermal ALD on one face of the film, every 25 °C from 50 to 650 °C, with rate constants from plane-wave DFT: rev-vdW-DF2's structures and vibrations, and each functional's single points. Doses are 10 Pa of the precursor for 2 s and 100 Pa of each co-reactant for 10 s. optB88-vdW is close kin to rev-vdW-DF2, and RPBE has no dispersion, which can give a molecule a false barrier to landing. The model has only the film's own surface and buries free carbon only where a quantity says so, so it can miss the decomposition that ends a real window. It assumes that by-products never return, so that an uphill cycle can run, that a dose of Si or B limits itself, and that just one layer of a compound film can react in a cycle, and mixes freely. It also assumes that H and a co-reactant's own species don't crowd the precursor's, though in DFT's layers they do. Many windows rest on that, so a note gives rev-vdW-DF2's value with shared crowding where it differs. Each cycle has its own list of steps, whose choice can change a carbon-bearing precursor's growth hundreds of times, and decide whether there is any. A full layer can jam, since a step's products need their whole size in it, which can give a false lack of growth. Growth can be very sensitive to those sizes: making one residue 7% smaller cut one cycle's a hundredfold, and giving fragments that differ only in H their own sizes, in place of one, moved some onsets by over 200 K, in several functionals alike. Growth counts as the film's where it's near its composition, the precursor doesn't go on depositing with its residues, and no one foreign solid stays favoured, with over one atom a nm² of its foreign elements on the face, through all the doses (in unlimited growth, the precursor's) of the last cycle, or of most of the last ones where they swing. One usually is after some dose, so a real film may be impure. Growth doesn't count as self-limited where a longer dose of the precursor, or of a co-reactant with Al or Zn, was found to raise the deposit steeply, to several layers. All four functionals put every checked deposition from a halide, a carbonyl or RuO4 too far uphill, by about half of its enthalpy's mean size, so a lack of growth, or etching, may be false even where they agree. This model missed our pass mark against published processes (70% of each outcome right, and temperatures within 50 K, better than guessing their median and 75% in order). So did an earlier version, whose cases guided its changes. It ran at its own doses, on flat faces, and is fitted to no case, but wasn't built blind to any. Growth counted, self-limited or not, at any temperature that the paper tried, unless one foreign solid stayed favoured. The figures are rev-vdW-DF2's. Its new cases are too few for a pass. Of 6 processes that grew the metal, it grew it in 3, but all of those are just old cases with one more dose. In 6 that grew an oxide or a nitride, it grew no metal, but nothing else either. For 7 precursors, its temperatures of decomposition were a mean 219 K from the published ones (42% of the absolute temperature; +162 K with its sign), or 120 K (23%; +40 K) if their carbon can become graphite, against 85 K for guessing their median. Many of the published ones are only upper bounds, and one is disputed. On the old cases, which are no test of the changes, it grew the metal in 19 of the 24 that did (RPBE in 4, and rev-vdW-DF2 in 2 if every adsorbate crowds every other), and wrongly in 3 of the 11 that didn't. It was off by 78 K (16%; +58 K) in 18 lowest reported temperatures of growth, against 47 K for guessing, and by 267 K (50%; +255 K) in 8 of decomposition, or 126 K (24%; +37 K) with graphite, against 86 K. Temperatures outside 50 to 650 °C count as those ends, and without graphite 9 of the 15 precursors didn't decompose below 650 °C. Most of the processes that grew the metal burn the ligands of Ru, Rh or Ir, and none confirms the model's growth from a chloride, or of a silicide or an aluminide. The model also missed our pass mark on published processes for Co, Cu, Ni, Pt, W and four nitrides, with no silicide or aluminide among them. They were listed beforehand, but the model was then changed after runs on closely related cycles, and a few weren't calculated. In rev-vdW-DF2 it grew the metal in 13 of 15 that did (7 if every adsorbate crowds every other, and 4 in RPBE), though two of those were only a Cu precursor's own decomposition. The count stayed at 13 until more of nitrogen's steps were added, which made it 14, but that came after these results had been seen, so the gain is no test. It grew the metal in just 2 of 12 more that had been set aside as poorer tests. It grew a conducting nitride in 2 of 10 that did, and only from 450 °C. Of 28 that gave an oxide, another nitride or nothing, it wrongly grew the conductor in 11 (4 with that crowding), and nothing in 14. With O₂ or O₃ as the only co-reactant, all 12 processes of Co, Cu, Ni and W really gave oxides, but it gave the metal in 7. It was off by a mean 122 K (23% of the absolute temperature; +89 K with its sign) in 11 lowest reported temperatures of growth, most of all on the nitrides, against 79 K for guessing their median. In 11 temperatures of decomposition, many only bounds and none on Cu or Ni, it was off by 264 K (51%; +264 K), or 135 K (26%; +84 K) with graphite, against 66 K. Those figures count as 650 °C the 2 that didn't grow below that, and the 7 that didn't decompose (1 with graphite)."], "members": [{"member": "CoSi(100)", "note": "None up to 923 K in rev-vdW-DF2, optB88-vdW and RPBE. The cycles already deposit from 423 K in rev-vdW-DF2 (solid Si3N4) and 448 K in optB88-vdW (solid Si3N4), and only the favouring of that solid keeps this from counting. How much of it would form wasn't calculated. At 325 °C in r²SCAN+rVV10 the deposit's ratio of Si to Co is over an eighth off 1, so some or all of it is another silicide or the metal, though it counts as CoSi. Any metal from the precursor by itself grows at this compound face's rates, though it would soon cover the face, so such growth may be false. As the precursor lands, a ligand already lets go of much of its hold on the metal, so its binding includes that, and its first barriers aren't those of the whole molecule. Whether a search finds such a form is partly chance, and can make similar precursors' binding differ by over 2 eV. The precursor's carbon has no sink in the model's main runs, so any that stays shuts the face, and limits the growth by assumption. A lack of deposition by the precursor alone, or a window's upper end, is therefore no sign that it's stable. In the other limit, if its carbon can also become graphite with no barrier, which may be too easy, the precursor alone first goes on depositing at 100 °C in rev-vdW-DF2. Only bare C atoms and chains become graphite, so any other fragments can jam the face, and delay that by over 100 K. Each functional takes free Co(iPr-amd)2 at its own lowest spin, with 1 unpaired electron in rev-vdW-DF2, but 3 in r²SCAN+rVV10 and 3 in RPBE. On the face they all began from rev-vdW-DF2's spin, so one that favours another may bind it too weakly, by up to several tenths of an eV. Growth counts as self-limited at 150 to 400 °C in rev-vdW-DF2, though it's unlimited at a lower temperature. Only thresholds tell the two apart, so it may still rise in step with the dose. "}, {"member": "CoSi₂(110)", "note": "None up to 923 K in rev-vdW-DF2, optB88-vdW and RPBE. The cycles already deposit from 673 K in rev-vdW-DF2 (solid Si3N4) and 698 K in r²SCAN+rVV10 (solid Si3N4), and only the favouring of that solid keeps this from counting. How much of it would form wasn't calculated. As the precursor lands, a ligand already lets go of much of its hold on the metal, so its binding includes that, and its first barriers aren't those of the whole molecule. Whether a search finds such a form is partly chance, and can make similar precursors' binding differ by over 2 eV. The precursor's carbon has no sink in the model's main runs, so any that stays shuts the face, and limits the growth by assumption. A lack of deposition by the precursor alone, or a window's upper end, is therefore no sign that it's stable. In the other limit, if its carbon can also become graphite with no barrier, which may be too easy, the precursor alone first goes on depositing at 375 °C in rev-vdW-DF2. Only bare C atoms and chains become graphite, so any other fragments can jam the face, and delay that by over 100 K. Each functional takes free Co(iPr-amd)2 at its own lowest spin, with 1 unpaired electron in rev-vdW-DF2, but 3 in r²SCAN+rVV10 and 3 in RPBE. On the face they all began from rev-vdW-DF2's spin, so one that favours another may bind it too weakly, by up to several tenths of an eV. At 350 °C in optB88-vdW the cycles don't settle, but swing, and their mean is given. Such swings need the model's uniform layer, and may not be real.", "r²SCAN+rVV10": 773.0}, {"member": "CoSi₂(111)", "note": "None up to 923 K in rev-vdW-DF2, r²SCAN+rVV10, optB88-vdW and RPBE. Any metal from the precursor by itself grows at this compound face's rates, though it would soon cover the face, so such growth may be false. As the precursor lands, a ligand already lets go of much of its hold on the metal, so its binding includes that, and its first barriers aren't those of the whole molecule. Whether a search finds such a form is partly chance, and can make similar precursors' binding differ by over 2 eV. The precursor's carbon has no sink in the model's main runs, so any that stays shuts the face, and limits the growth by assumption. A lack of deposition by the precursor alone, or a window's upper end, is therefore no sign that it's stable. In the other limit, if its carbon can also become graphite with no barrier, which may be too easy, the precursor alone first goes on depositing at 250 °C in rev-vdW-DF2. Only bare C atoms and chains become graphite, so any other fragments can jam the face, and delay that by over 100 K. Each functional takes free Co(iPr-amd)2 at its own lowest spin, with 1 unpaired electron in rev-vdW-DF2, but 3 in r²SCAN+rVV10 and 3 in RPBE. On the face they all began from rev-vdW-DF2's spin, so one that favours another may bind it too weakly, by up to several tenths of an eV. Growth counts as self-limited at 300 to 400 °C in rev-vdW-DF2; 325 to 450 °C in optB88-vdW, though it's unlimited at a lower temperature. Only thresholds tell the two apart, so it may still rise in step with the dose. Near or below the simulated amounts of N*, DFT's layers rebuild the face or react, so their saturation is unsure, and a real face may go on reacting."}]}, {"quantity": "the lowest temperature at which the precursor by itself goes on depositing its metal, or a carbide, nitride, oxide or phosphide of it, in K", "methods_and_checks": ["Our own mean-field simulations of thermal ALD on one face of the film, every 25 °C from 50 to 650 °C, with rate constants from plane-wave DFT: rev-vdW-DF2's structures and vibrations, and each functional's single points. Doses are 10 Pa of the precursor for 2 s and 100 Pa of each co-reactant for 10 s. optB88-vdW is close kin to rev-vdW-DF2, and RPBE has no dispersion, which can give a molecule a false barrier to landing. The model has only the film's own surface and buries free carbon only where a quantity says so, so it can miss the decomposition that ends a real window. It assumes that by-products never return, so that an uphill cycle can run, that a dose of Si or B limits itself, and that just one layer of a compound film can react in a cycle, and mixes freely. It also assumes that H and a co-reactant's own species don't crowd the precursor's, though in DFT's layers they do. Many windows rest on that, so a note gives rev-vdW-DF2's value with shared crowding where it differs. Each cycle has its own list of steps, whose choice can change a carbon-bearing precursor's growth hundreds of times, and decide whether there is any. A full layer can jam, since a step's products need their whole size in it, which can give a false lack of growth. Growth can be very sensitive to those sizes: making one residue 7% smaller cut one cycle's a hundredfold, and giving fragments that differ only in H their own sizes, in place of one, moved some onsets by over 200 K, in several functionals alike. Growth counts as the film's where it's near its composition, the precursor doesn't go on depositing with its residues, and no one foreign solid stays favoured, with over one atom a nm² of its foreign elements on the face, through all the doses (in unlimited growth, the precursor's) of the last cycle, or of most of the last ones where they swing. One usually is after some dose, so a real film may be impure. Growth doesn't count as self-limited where a longer dose of the precursor, or of a co-reactant with Al or Zn, was found to raise the deposit steeply, to several layers. All four functionals put every checked deposition from a halide, a carbonyl or RuO4 too far uphill, by about half of its enthalpy's mean size, so a lack of growth, or etching, may be false even where they agree. This model missed our pass mark against published processes (70% of each outcome right, and temperatures within 50 K, better than guessing their median and 75% in order). So did an earlier version, whose cases guided its changes. It ran at its own doses, on flat faces, and is fitted to no case, but wasn't built blind to any. Growth counted, self-limited or not, at any temperature that the paper tried, unless one foreign solid stayed favoured. The figures are rev-vdW-DF2's. Its new cases are too few for a pass. Of 6 processes that grew the metal, it grew it in 3, but all of those are just old cases with one more dose. In 6 that grew an oxide or a nitride, it grew no metal, but nothing else either. For 7 precursors, its temperatures of decomposition were a mean 219 K from the published ones (42% of the absolute temperature; +162 K with its sign), or 120 K (23%; +40 K) if their carbon can become graphite, against 85 K for guessing their median. Many of the published ones are only upper bounds, and one is disputed. On the old cases, which are no test of the changes, it grew the metal in 19 of the 24 that did (RPBE in 4, and rev-vdW-DF2 in 2 if every adsorbate crowds every other), and wrongly in 3 of the 11 that didn't. It was off by 78 K (16%; +58 K) in 18 lowest reported temperatures of growth, against 47 K for guessing, and by 267 K (50%; +255 K) in 8 of decomposition, or 126 K (24%; +37 K) with graphite, against 86 K. Temperatures outside 50 to 650 °C count as those ends, and without graphite 9 of the 15 precursors didn't decompose below 650 °C. Most of the processes that grew the metal burn the ligands of Ru, Rh or Ir, and none confirms the model's growth from a chloride, or of a silicide or an aluminide. The model also missed our pass mark on published processes for Co, Cu, Ni, Pt, W and four nitrides, with no silicide or aluminide among them. They were listed beforehand, but the model was then changed after runs on closely related cycles, and a few weren't calculated. In rev-vdW-DF2 it grew the metal in 13 of 15 that did (7 if every adsorbate crowds every other, and 4 in RPBE), though two of those were only a Cu precursor's own decomposition. The count stayed at 13 until more of nitrogen's steps were added, which made it 14, but that came after these results had been seen, so the gain is no test. It grew the metal in just 2 of 12 more that had been set aside as poorer tests. It grew a conducting nitride in 2 of 10 that did, and only from 450 °C. Of 28 that gave an oxide, another nitride or nothing, it wrongly grew the conductor in 11 (4 with that crowding), and nothing in 14. With O₂ or O₃ as the only co-reactant, all 12 processes of Co, Cu, Ni and W really gave oxides, but it gave the metal in 7. It was off by a mean 122 K (23% of the absolute temperature; +89 K with its sign) in 11 lowest reported temperatures of growth, most of all on the nitrides, against 79 K for guessing their median. In 11 temperatures of decomposition, many only bounds and none on Cu or Ni, it was off by 264 K (51%; +264 K), or 135 K (26%; +84 K) with graphite, against 66 K. Those figures count as 650 °C the 2 that didn't grow below that, and the 7 that didn't decompose (1 with graphite)."], "members": [{"member": "CoSi(100)", "note": "No temperature can be given in r²SCAN+rVV10 and RPBE. Any metal from the precursor by itself grows at this compound face's rates, though it would soon cover the face, so such growth may be false. As the precursor lands, a ligand already lets go of much of its hold on the metal, so its binding includes that, and its first barriers aren't those of the whole molecule. Whether a search finds such a form is partly chance, and can make similar precursors' binding differ by over 2 eV. The precursor's carbon has no sink in the model's main runs, so any that stays shuts the face, and limits the growth by assumption. A lack of deposition by the precursor alone, or a window's upper end, is therefore no sign that it's stable. In the other limit, if its carbon can also become graphite with no barrier, which may be too easy, the precursor alone first goes on depositing at 100 °C in rev-vdW-DF2. Only bare C atoms and chains become graphite, so any other fragments can jam the face, and delay that by over 100 K. Each functional takes free Co(iPr-amd)2 at its own lowest spin, with 1 unpaired electron in rev-vdW-DF2, but 3 in r²SCAN+rVV10 and 3 in RPBE. On the face they all began from rev-vdW-DF2's spin, so one that favours another may bind it too weakly, by up to several tenths of an eV.", "rev-vdW-DF2": 373.0}, {"member": "CoSi₂(110)", "note": "No temperature can be given in rev-vdW-DF2, r²SCAN+rVV10, optB88-vdW and RPBE. As the precursor lands, a ligand already lets go of much of its hold on the metal, so its binding includes that, and its first barriers aren't those of the whole molecule. Whether a search finds such a form is partly chance, and can make similar precursors' binding differ by over 2 eV. The precursor's carbon has no sink in the model's main runs, so any that stays shuts the face, and limits the growth by assumption. A lack of deposition by the precursor alone, or a window's upper end, is therefore no sign that it's stable. In the other limit, if its carbon can also become graphite with no barrier, which may be too easy, the precursor alone first goes on depositing at 375 °C in rev-vdW-DF2. Only bare C atoms and chains become graphite, so any other fragments can jam the face, and delay that by over 100 K. Each functional takes free Co(iPr-amd)2 at its own lowest spin, with 1 unpaired electron in rev-vdW-DF2, but 3 in r²SCAN+rVV10 and 3 in RPBE. On the face they all began from rev-vdW-DF2's spin, so one that favours another may bind it too weakly, by up to several tenths of an eV."}, {"member": "CoSi₂(111)", "note": "No temperature can be given in RPBE. Any metal from the precursor by itself grows at this compound face's rates, though it would soon cover the face, so such growth may be false. As the precursor lands, a ligand already lets go of much of its hold on the metal, so its binding includes that, and its first barriers aren't those of the whole molecule. Whether a search finds such a form is partly chance, and can make similar precursors' binding differ by over 2 eV. The precursor's carbon has no sink in the model's main runs, so any that stays shuts the face, and limits the growth by assumption. A lack of deposition by the precursor alone, or a window's upper end, is therefore no sign that it's stable. In the other limit, if its carbon can also become graphite with no barrier, which may be too easy, the precursor alone first goes on depositing at 250 °C in rev-vdW-DF2. Only bare C atoms and chains become graphite, so any other fragments can jam the face, and delay that by over 100 K. Each functional takes free Co(iPr-amd)2 at its own lowest spin, with 1 unpaired electron in rev-vdW-DF2, but 3 in r²SCAN+rVV10 and 3 in RPBE. On the face they all began from rev-vdW-DF2's spin, so one that favours another may bind it too weakly, by up to several tenths of an eV. Near or below the simulated amounts of N*, DFT's layers rebuild the face or react, so their saturation is unsure, and a real face may go on reacting.", "rev-vdW-DF2": 523.0, "optB88-vdW": 548.0}]}, {"quantity": "the lowest temperature at which one dose of the precursor by itself leaves a C atom a nm² in broken ligands, in K", "methods_and_checks": ["Our own mean-field simulations of thermal ALD on one face of the film, every 25 °C from 50 to 650 °C, with rate constants from plane-wave DFT: rev-vdW-DF2's structures and vibrations, and each functional's single points. Doses are 10 Pa of the precursor for 2 s and 100 Pa of each co-reactant for 10 s. optB88-vdW is close kin to rev-vdW-DF2, and RPBE has no dispersion, which can give a molecule a false barrier to landing. The model has only the film's own surface and buries free carbon only where a quantity says so, so it can miss the decomposition that ends a real window. It assumes that by-products never return, so that an uphill cycle can run, that a dose of Si or B limits itself, and that just one layer of a compound film can react in a cycle, and mixes freely. It also assumes that H and a co-reactant's own species don't crowd the precursor's, though in DFT's layers they do. Many windows rest on that, so a note gives rev-vdW-DF2's value with shared crowding where it differs. Each cycle has its own list of steps, whose choice can change a carbon-bearing precursor's growth hundreds of times, and decide whether there is any. A full layer can jam, since a step's products need their whole size in it, which can give a false lack of growth. Growth can be very sensitive to those sizes: making one residue 7% smaller cut one cycle's a hundredfold, and giving fragments that differ only in H their own sizes, in place of one, moved some onsets by over 200 K, in several functionals alike. Growth counts as the film's where it's near its composition, the precursor doesn't go on depositing with its residues, and no one foreign solid stays favoured, with over one atom a nm² of its foreign elements on the face, through all the doses (in unlimited growth, the precursor's) of the last cycle, or of most of the last ones where they swing. One usually is after some dose, so a real film may be impure. Growth doesn't count as self-limited where a longer dose of the precursor, or of a co-reactant with Al or Zn, was found to raise the deposit steeply, to several layers. All four functionals put every checked deposition from a halide, a carbonyl or RuO4 too far uphill, by about half of its enthalpy's mean size, so a lack of growth, or etching, may be false even where they agree. This model missed our pass mark against published processes (70% of each outcome right, and temperatures within 50 K, better than guessing their median and 75% in order). So did an earlier version, whose cases guided its changes. It ran at its own doses, on flat faces, and is fitted to no case, but wasn't built blind to any. Growth counted, self-limited or not, at any temperature that the paper tried, unless one foreign solid stayed favoured. The figures are rev-vdW-DF2's. Its new cases are too few for a pass. Of 6 processes that grew the metal, it grew it in 3, but all of those are just old cases with one more dose. In 6 that grew an oxide or a nitride, it grew no metal, but nothing else either. For 7 precursors, its temperatures of decomposition were a mean 219 K from the published ones (42% of the absolute temperature; +162 K with its sign), or 120 K (23%; +40 K) if their carbon can become graphite, against 85 K for guessing their median. Many of the published ones are only upper bounds, and one is disputed. On the old cases, which are no test of the changes, it grew the metal in 19 of the 24 that did (RPBE in 4, and rev-vdW-DF2 in 2 if every adsorbate crowds every other), and wrongly in 3 of the 11 that didn't. It was off by 78 K (16%; +58 K) in 18 lowest reported temperatures of growth, against 47 K for guessing, and by 267 K (50%; +255 K) in 8 of decomposition, or 126 K (24%; +37 K) with graphite, against 86 K. Temperatures outside 50 to 650 °C count as those ends, and without graphite 9 of the 15 precursors didn't decompose below 650 °C. Most of the processes that grew the metal burn the ligands of Ru, Rh or Ir, and none confirms the model's growth from a chloride, or of a silicide or an aluminide. The model also missed our pass mark on published processes for Co, Cu, Ni, Pt, W and four nitrides, with no silicide or aluminide among them. They were listed beforehand, but the model was then changed after runs on closely related cycles, and a few weren't calculated. In rev-vdW-DF2 it grew the metal in 13 of 15 that did (7 if every adsorbate crowds every other, and 4 in RPBE), though two of those were only a Cu precursor's own decomposition. The count stayed at 13 until more of nitrogen's steps were added, which made it 14, but that came after these results had been seen, so the gain is no test. It grew the metal in just 2 of 12 more that had been set aside as poorer tests. It grew a conducting nitride in 2 of 10 that did, and only from 450 °C. Of 28 that gave an oxide, another nitride or nothing, it wrongly grew the conductor in 11 (4 with that crowding), and nothing in 14. With O₂ or O₃ as the only co-reactant, all 12 processes of Co, Cu, Ni and W really gave oxides, but it gave the metal in 7. It was off by a mean 122 K (23% of the absolute temperature; +89 K with its sign) in 11 lowest reported temperatures of growth, most of all on the nitrides, against 79 K for guessing their median. In 11 temperatures of decomposition, many only bounds and none on Cu or Ni, it was off by 264 K (51%; +264 K), or 135 K (26%; +84 K) with graphite, against 66 K. Those figures count as 650 °C the 2 that didn't grow below that, and the 7 that didn't decompose (1 with graphite)."], "members": [{"member": "CoSi(100)", "note": "None up to 923 K in RPBE. Perhaps lower in rev-vdW-DF2, r²SCAN+rVV10 and optB88-vdW. Any metal from the precursor by itself grows at this compound face's rates, though it would soon cover the face, so such growth may be false. As the precursor lands, a ligand already lets go of much of its hold on the metal, so its binding includes that, and its first barriers aren't those of the whole molecule. Whether a search finds such a form is partly chance, and can make similar precursors' binding differ by over 2 eV. The precursor's carbon has no sink in the model's main runs, so any that stays shuts the face, and limits the growth by assumption. A lack of deposition by the precursor alone, or a window's upper end, is therefore no sign that it's stable. In the other limit, if its carbon can also become graphite with no barrier, which may be too easy, the precursor alone first goes on depositing at 100 °C in rev-vdW-DF2. Only bare C atoms and chains become graphite, so any other fragments can jam the face, and delay that by over 100 K. Each functional takes free Co(iPr-amd)2 at its own lowest spin, with 1 unpaired electron in rev-vdW-DF2, but 3 in r²SCAN+rVV10 and 3 in RPBE. On the face they all began from rev-vdW-DF2's spin, so one that favours another may bind it too weakly, by up to several tenths of an eV.", "rev-vdW-DF2": 323.0, "r²SCAN+rVV10": 323.0, "optB88-vdW": 323.0}, {"member": "CoSi₂(110)", "note": "None up to 923 K in RPBE. Perhaps lower in rev-vdW-DF2, r²SCAN+rVV10 and optB88-vdW. As the precursor lands, a ligand already lets go of much of its hold on the metal, so its binding includes that, and its first barriers aren't those of the whole molecule. Whether a search finds such a form is partly chance, and can make similar precursors' binding differ by over 2 eV. The precursor's carbon has no sink in the model's main runs, so any that stays shuts the face, and limits the growth by assumption. A lack of deposition by the precursor alone, or a window's upper end, is therefore no sign that it's stable. In the other limit, if its carbon can also become graphite with no barrier, which may be too easy, the precursor alone first goes on depositing at 375 °C in rev-vdW-DF2. Only bare C atoms and chains become graphite, so any other fragments can jam the face, and delay that by over 100 K. Each functional takes free Co(iPr-amd)2 at its own lowest spin, with 1 unpaired electron in rev-vdW-DF2, but 3 in r²SCAN+rVV10 and 3 in RPBE. On the face they all began from rev-vdW-DF2's spin, so one that favours another may bind it too weakly, by up to several tenths of an eV.", "rev-vdW-DF2": 323.0, "r²SCAN+rVV10": 323.0, "optB88-vdW": 323.0}, {"member": "CoSi₂(111)", "note": "None up to 923 K in RPBE. Perhaps lower in rev-vdW-DF2, r²SCAN+rVV10 and optB88-vdW. Any metal from the precursor by itself grows at this compound face's rates, though it would soon cover the face, so such growth may be false. As the precursor lands, a ligand already lets go of much of its hold on the metal, so its binding includes that, and its first barriers aren't those of the whole molecule. Whether a search finds such a form is partly chance, and can make similar precursors' binding differ by over 2 eV. The precursor's carbon has no sink in the model's main runs, so any that stays shuts the face, and limits the growth by assumption. A lack of deposition by the precursor alone, or a window's upper end, is therefore no sign that it's stable. In the other limit, if its carbon can also become graphite with no barrier, which may be too easy, the precursor alone first goes on depositing at 250 °C in rev-vdW-DF2. Only bare C atoms and chains become graphite, so any other fragments can jam the face, and delay that by over 100 K. Each functional takes free Co(iPr-amd)2 at its own lowest spin, with 1 unpaired electron in rev-vdW-DF2, but 3 in r²SCAN+rVV10 and 3 in RPBE. On the face they all began from rev-vdW-DF2's spin, so one that favours another may bind it too weakly, by up to several tenths of an eV. Near or below the simulated amounts of N*, DFT's layers rebuild the face or react, so their saturation is unsure, and a real face may go on reacting.", "rev-vdW-DF2": 323.0, "r²SCAN+rVV10": 323.0, "optB88-vdW": 323.0}], "agreement": {"margin": 25.0, "all methods": {"on_each_member's_sign": {"agree": 3, "disagree": 0}, "on_each_pair's_order": {"agree": 0, "disagree": 0, "too_close_to_tell": 3}}, "r²SCAN+rVV10 against rev-vdW-DF2": {"on_each_member's_sign": {"agree": 3, "disagree": 0}, "on_each_pair's_order": {"agree": 0, "disagree": 0, "too_close_to_tell": 3}, "mean_difference": 0.0, "mean_absolute_difference_as_percent_of_the_mean_size": 0.0, "mean_absolute_difference_in_changes_between_members_as_percent_of_their_mean_size": null}, "optB88-vdW against rev-vdW-DF2": {"on_each_member's_sign": {"agree": 3, "disagree": 0}, "on_each_pair's_order": {"agree": 0, "disagree": 0, "too_close_to_tell": 3}, "mean_difference": 0.0, "mean_absolute_difference_as_percent_of_the_mean_size": 0.0, "mean_absolute_difference_in_changes_between_members_as_percent_of_their_mean_size": null}}}, {"quantity": "the lowest temperature at which the precursor by itself goes on depositing if its carbon can also become graphite with no barrier, in K", "methods_and_checks": ["Our own mean-field simulations of thermal ALD on one face of the film, every 25 °C from 50 to 650 °C, with rate constants from plane-wave DFT: rev-vdW-DF2's structures and vibrations, and each functional's single points. Doses are 10 Pa of the precursor for 2 s and 100 Pa of each co-reactant for 10 s. optB88-vdW is close kin to rev-vdW-DF2, and RPBE has no dispersion, which can give a molecule a false barrier to landing. The model has only the film's own surface and buries free carbon only where a quantity says so, so it can miss the decomposition that ends a real window. It assumes that by-products never return, so that an uphill cycle can run, that a dose of Si or B limits itself, and that just one layer of a compound film can react in a cycle, and mixes freely. It also assumes that H and a co-reactant's own species don't crowd the precursor's, though in DFT's layers they do. Many windows rest on that, so a note gives rev-vdW-DF2's value with shared crowding where it differs. Each cycle has its own list of steps, whose choice can change a carbon-bearing precursor's growth hundreds of times, and decide whether there is any. A full layer can jam, since a step's products need their whole size in it, which can give a false lack of growth. Growth can be very sensitive to those sizes: making one residue 7% smaller cut one cycle's a hundredfold, and giving fragments that differ only in H their own sizes, in place of one, moved some onsets by over 200 K, in several functionals alike. Growth counts as the film's where it's near its composition, the precursor doesn't go on depositing with its residues, and no one foreign solid stays favoured, with over one atom a nm² of its foreign elements on the face, through all the doses (in unlimited growth, the precursor's) of the last cycle, or of most of the last ones where they swing. One usually is after some dose, so a real film may be impure. Growth doesn't count as self-limited where a longer dose of the precursor, or of a co-reactant with Al or Zn, was found to raise the deposit steeply, to several layers. All four functionals put every checked deposition from a halide, a carbonyl or RuO4 too far uphill, by about half of its enthalpy's mean size, so a lack of growth, or etching, may be false even where they agree. This model missed our pass mark against published processes (70% of each outcome right, and temperatures within 50 K, better than guessing their median and 75% in order). So did an earlier version, whose cases guided its changes. It ran at its own doses, on flat faces, and is fitted to no case, but wasn't built blind to any. Growth counted, self-limited or not, at any temperature that the paper tried, unless one foreign solid stayed favoured. The figures are rev-vdW-DF2's. Its new cases are too few for a pass. Of 6 processes that grew the metal, it grew it in 3, but all of those are just old cases with one more dose. In 6 that grew an oxide or a nitride, it grew no metal, but nothing else either. For 7 precursors, its temperatures of decomposition were a mean 219 K from the published ones (42% of the absolute temperature; +162 K with its sign), or 120 K (23%; +40 K) if their carbon can become graphite, against 85 K for guessing their median. Many of the published ones are only upper bounds, and one is disputed. On the old cases, which are no test of the changes, it grew the metal in 19 of the 24 that did (RPBE in 4, and rev-vdW-DF2 in 2 if every adsorbate crowds every other), and wrongly in 3 of the 11 that didn't. It was off by 78 K (16%; +58 K) in 18 lowest reported temperatures of growth, against 47 K for guessing, and by 267 K (50%; +255 K) in 8 of decomposition, or 126 K (24%; +37 K) with graphite, against 86 K. Temperatures outside 50 to 650 °C count as those ends, and without graphite 9 of the 15 precursors didn't decompose below 650 °C. Most of the processes that grew the metal burn the ligands of Ru, Rh or Ir, and none confirms the model's growth from a chloride, or of a silicide or an aluminide. The model also missed our pass mark on published processes for Co, Cu, Ni, Pt, W and four nitrides, with no silicide or aluminide among them. They were listed beforehand, but the model was then changed after runs on closely related cycles, and a few weren't calculated. In rev-vdW-DF2 it grew the metal in 13 of 15 that did (7 if every adsorbate crowds every other, and 4 in RPBE), though two of those were only a Cu precursor's own decomposition. The count stayed at 13 until more of nitrogen's steps were added, which made it 14, but that came after these results had been seen, so the gain is no test. It grew the metal in just 2 of 12 more that had been set aside as poorer tests. It grew a conducting nitride in 2 of 10 that did, and only from 450 °C. Of 28 that gave an oxide, another nitride or nothing, it wrongly grew the conductor in 11 (4 with that crowding), and nothing in 14. With O₂ or O₃ as the only co-reactant, all 12 processes of Co, Cu, Ni and W really gave oxides, but it gave the metal in 7. It was off by a mean 122 K (23% of the absolute temperature; +89 K with its sign) in 11 lowest reported temperatures of growth, most of all on the nitrides, against 79 K for guessing their median. In 11 temperatures of decomposition, many only bounds and none on Cu or Ni, it was off by 264 K (51%; +264 K), or 135 K (26%; +84 K) with graphite, against 66 K. Those figures count as 650 °C the 2 that didn't grow below that, and the 7 that didn't decompose (1 with graphite)."], "members": [{"member": "CoSi(100)", "note": "No temperature can be given in RPBE. Any metal from the precursor by itself grows at this compound face's rates, though it would soon cover the face, so such growth may be false. As the precursor lands, a ligand already lets go of much of its hold on the metal, so its binding includes that, and its first barriers aren't those of the whole molecule. Whether a search finds such a form is partly chance, and can make similar precursors' binding differ by over 2 eV. The precursor's carbon has no sink in the model's main runs, so any that stays shuts the face, and limits the growth by assumption. A lack of deposition by the precursor alone, or a window's upper end, is therefore no sign that it's stable. In the other limit, if its carbon can also become graphite with no barrier, which may be too easy, the precursor alone first goes on depositing at 100 °C in rev-vdW-DF2. Only bare C atoms and chains become graphite, so any other fragments can jam the face, and delay that by over 100 K. Each functional takes free Co(iPr-amd)2 at its own lowest spin, with 1 unpaired electron in rev-vdW-DF2, but 3 in r²SCAN+rVV10 and 3 in RPBE. On the face they all began from rev-vdW-DF2's spin, so one that favours another may bind it too weakly, by up to several tenths of an eV.", "rev-vdW-DF2": 373.0}, {"member": "CoSi₂(110)", "note": "No temperature can be given in RPBE. With shared crowding, none. As the precursor lands, a ligand already lets go of much of its hold on the metal, so its binding includes that, and its first barriers aren't those of the whole molecule. Whether a search finds such a form is partly chance, and can make similar precursors' binding differ by over 2 eV. The precursor's carbon has no sink in the model's main runs, so any that stays shuts the face, and limits the growth by assumption. A lack of deposition by the precursor alone, or a window's upper end, is therefore no sign that it's stable. In the other limit, if its carbon can also become graphite with no barrier, which may be too easy, the precursor alone first goes on depositing at 375 °C in rev-vdW-DF2. Only bare C atoms and chains become graphite, so any other fragments can jam the face, and delay that by over 100 K. Each functional takes free Co(iPr-amd)2 at its own lowest spin, with 1 unpaired electron in rev-vdW-DF2, but 3 in r²SCAN+rVV10 and 3 in RPBE. On the face they all began from rev-vdW-DF2's spin, so one that favours another may bind it too weakly, by up to several tenths of an eV.", "rev-vdW-DF2": 648.0, "r²SCAN+rVV10": 698.0}, {"member": "CoSi₂(111)", "note": "No temperature can be given in RPBE. Any metal from the precursor by itself grows at this compound face's rates, though it would soon cover the face, so such growth may be false. As the precursor lands, a ligand already lets go of much of its hold on the metal, so its binding includes that, and its first barriers aren't those of the whole molecule. Whether a search finds such a form is partly chance, and can make similar precursors' binding differ by over 2 eV. The precursor's carbon has no sink in the model's main runs, so any that stays shuts the face, and limits the growth by assumption. A lack of deposition by the precursor alone, or a window's upper end, is therefore no sign that it's stable. In the other limit, if its carbon can also become graphite with no barrier, which may be too easy, the precursor alone first goes on depositing at 250 °C in rev-vdW-DF2. Only bare C atoms and chains become graphite, so any other fragments can jam the face, and delay that by over 100 K. Each functional takes free Co(iPr-amd)2 at its own lowest spin, with 1 unpaired electron in rev-vdW-DF2, but 3 in r²SCAN+rVV10 and 3 in RPBE. On the face they all began from rev-vdW-DF2's spin, so one that favours another may bind it too weakly, by up to several tenths of an eV. Near or below the simulated amounts of N*, DFT's layers rebuild the face or react, so their saturation is unsure, and a real face may go on reacting.", "rev-vdW-DF2": 523.0, "optB88-vdW": 548.0}]}, {"quantity": "the width of the film's window of self-limited growth up to 400 °C, in K (25 for each temperature in it)", "methods_and_checks": ["Our own mean-field simulations of thermal ALD on one face of the film, every 25 °C from 50 to 650 °C, with rate constants from plane-wave DFT: rev-vdW-DF2's structures and vibrations, and each functional's single points. Doses are 10 Pa of the precursor for 2 s and 100 Pa of each co-reactant for 10 s. optB88-vdW is close kin to rev-vdW-DF2, and RPBE has no dispersion, which can give a molecule a false barrier to landing. The model has only the film's own surface and buries free carbon only where a quantity says so, so it can miss the decomposition that ends a real window. It assumes that by-products never return, so that an uphill cycle can run, that a dose of Si or B limits itself, and that just one layer of a compound film can react in a cycle, and mixes freely. It also assumes that H and a co-reactant's own species don't crowd the precursor's, though in DFT's layers they do. Many windows rest on that, so a note gives rev-vdW-DF2's value with shared crowding where it differs. Each cycle has its own list of steps, whose choice can change a carbon-bearing precursor's growth hundreds of times, and decide whether there is any. A full layer can jam, since a step's products need their whole size in it, which can give a false lack of growth. Growth can be very sensitive to those sizes: making one residue 7% smaller cut one cycle's a hundredfold, and giving fragments that differ only in H their own sizes, in place of one, moved some onsets by over 200 K, in several functionals alike. Growth counts as the film's where it's near its composition, the precursor doesn't go on depositing with its residues, and no one foreign solid stays favoured, with over one atom a nm² of its foreign elements on the face, through all the doses (in unlimited growth, the precursor's) of the last cycle, or of most of the last ones where they swing. One usually is after some dose, so a real film may be impure. Growth doesn't count as self-limited where a longer dose of the precursor, or of a co-reactant with Al or Zn, was found to raise the deposit steeply, to several layers. All four functionals put every checked deposition from a halide, a carbonyl or RuO4 too far uphill, by about half of its enthalpy's mean size, so a lack of growth, or etching, may be false even where they agree. This model missed our pass mark against published processes (70% of each outcome right, and temperatures within 50 K, better than guessing their median and 75% in order). So did an earlier version, whose cases guided its changes. It ran at its own doses, on flat faces, and is fitted to no case, but wasn't built blind to any. Growth counted, self-limited or not, at any temperature that the paper tried, unless one foreign solid stayed favoured. The figures are rev-vdW-DF2's. Its new cases are too few for a pass. Of 6 processes that grew the metal, it grew it in 3, but all of those are just old cases with one more dose. In 6 that grew an oxide or a nitride, it grew no metal, but nothing else either. For 7 precursors, its temperatures of decomposition were a mean 219 K from the published ones (42% of the absolute temperature; +162 K with its sign), or 120 K (23%; +40 K) if their carbon can become graphite, against 85 K for guessing their median. Many of the published ones are only upper bounds, and one is disputed. On the old cases, which are no test of the changes, it grew the metal in 19 of the 24 that did (RPBE in 4, and rev-vdW-DF2 in 2 if every adsorbate crowds every other), and wrongly in 3 of the 11 that didn't. It was off by 78 K (16%; +58 K) in 18 lowest reported temperatures of growth, against 47 K for guessing, and by 267 K (50%; +255 K) in 8 of decomposition, or 126 K (24%; +37 K) with graphite, against 86 K. Temperatures outside 50 to 650 °C count as those ends, and without graphite 9 of the 15 precursors didn't decompose below 650 °C. Most of the processes that grew the metal burn the ligands of Ru, Rh or Ir, and none confirms the model's growth from a chloride, or of a silicide or an aluminide. The model also missed our pass mark on published processes for Co, Cu, Ni, Pt, W and four nitrides, with no silicide or aluminide among them. They were listed beforehand, but the model was then changed after runs on closely related cycles, and a few weren't calculated. In rev-vdW-DF2 it grew the metal in 13 of 15 that did (7 if every adsorbate crowds every other, and 4 in RPBE), though two of those were only a Cu precursor's own decomposition. The count stayed at 13 until more of nitrogen's steps were added, which made it 14, but that came after these results had been seen, so the gain is no test. It grew the metal in just 2 of 12 more that had been set aside as poorer tests. It grew a conducting nitride in 2 of 10 that did, and only from 450 °C. Of 28 that gave an oxide, another nitride or nothing, it wrongly grew the conductor in 11 (4 with that crowding), and nothing in 14. With O₂ or O₃ as the only co-reactant, all 12 processes of Co, Cu, Ni and W really gave oxides, but it gave the metal in 7. It was off by a mean 122 K (23% of the absolute temperature; +89 K with its sign) in 11 lowest reported temperatures of growth, most of all on the nitrides, against 79 K for guessing their median. In 11 temperatures of decomposition, many only bounds and none on Cu or Ni, it was off by 264 K (51%; +264 K), or 135 K (26%; +84 K) with graphite, against 66 K. Those figures count as 650 °C the 2 that didn't grow below that, and the 7 that didn't decompose (1 with graphite)."], "members": [{"member": "CoSi(100)", "note": "At 325 °C in r²SCAN+rVV10 the deposit's ratio of Si to Co is over an eighth off 1, so some or all of it is another silicide or the metal, though it counts as CoSi. Any metal from the precursor by itself grows at this compound face's rates, though it would soon cover the face, so such growth may be false. As the precursor lands, a ligand already lets go of much of its hold on the metal, so its binding includes that, and its first barriers aren't those of the whole molecule. Whether a search finds such a form is partly chance, and can make similar precursors' binding differ by over 2 eV. The precursor's carbon has no sink in the model's main runs, so any that stays shuts the face, and limits the growth by assumption. A lack of deposition by the precursor alone, or a window's upper end, is therefore no sign that it's stable. In the other limit, if its carbon can also become graphite with no barrier, which may be too easy, the precursor alone first goes on depositing at 100 °C in rev-vdW-DF2. Only bare C atoms and chains become graphite, so any other fragments can jam the face, and delay that by over 100 K. Each functional takes free Co(iPr-amd)2 at its own lowest spin, with 1 unpaired electron in rev-vdW-DF2, but 3 in r²SCAN+rVV10 and 3 in RPBE. On the face they all began from rev-vdW-DF2's spin, so one that favours another may bind it too weakly, by up to several tenths of an eV. Growth counts as self-limited at 150 to 400 °C in rev-vdW-DF2, though it's unlimited at a lower temperature. Only thresholds tell the two apart, so it may still rise in step with the dose. ", "rev-vdW-DF2": 0.0, "r²SCAN+rVV10": 100.0, "optB88-vdW": 0.0, "RPBE": 0.0}, {"member": "CoSi₂(110)", "note": "As the precursor lands, a ligand already lets go of much of its hold on the metal, so its binding includes that, and its first barriers aren't those of the whole molecule. Whether a search finds such a form is partly chance, and can make similar precursors' binding differ by over 2 eV. The precursor's carbon has no sink in the model's main runs, so any that stays shuts the face, and limits the growth by assumption. A lack of deposition by the precursor alone, or a window's upper end, is therefore no sign that it's stable. In the other limit, if its carbon can also become graphite with no barrier, which may be too easy, the precursor alone first goes on depositing at 375 °C in rev-vdW-DF2. Only bare C atoms and chains become graphite, so any other fragments can jam the face, and delay that by over 100 K. Each functional takes free Co(iPr-amd)2 at its own lowest spin, with 1 unpaired electron in rev-vdW-DF2, but 3 in r²SCAN+rVV10 and 3 in RPBE. On the face they all began from rev-vdW-DF2's spin, so one that favours another may bind it too weakly, by up to several tenths of an eV. At 350 °C in optB88-vdW the cycles don't settle, but swing, and their mean is given. Such swings need the model's uniform layer, and may not be real.", "rev-vdW-DF2": 0.0, "r²SCAN+rVV10": 0.0, "optB88-vdW": 0.0, "RPBE": 0.0}, {"member": "CoSi₂(111)", "note": "Any metal from the precursor by itself grows at this compound face's rates, though it would soon cover the face, so such growth may be false. As the precursor lands, a ligand already lets go of much of its hold on the metal, so its binding includes that, and its first barriers aren't those of the whole molecule. Whether a search finds such a form is partly chance, and can make similar precursors' binding differ by over 2 eV. The precursor's carbon has no sink in the model's main runs, so any that stays shuts the face, and limits the growth by assumption. A lack of deposition by the precursor alone, or a window's upper end, is therefore no sign that it's stable. In the other limit, if its carbon can also become graphite with no barrier, which may be too easy, the precursor alone first goes on depositing at 250 °C in rev-vdW-DF2. Only bare C atoms and chains become graphite, so any other fragments can jam the face, and delay that by over 100 K. Each functional takes free Co(iPr-amd)2 at its own lowest spin, with 1 unpaired electron in rev-vdW-DF2, but 3 in r²SCAN+rVV10 and 3 in RPBE. On the face they all began from rev-vdW-DF2's spin, so one that favours another may bind it too weakly, by up to several tenths of an eV. Growth counts as self-limited at 300 to 400 °C in rev-vdW-DF2; 325 to 450 °C in optB88-vdW, though it's unlimited at a lower temperature. Only thresholds tell the two apart, so it may still rise in step with the dose. Near or below the simulated amounts of N*, DFT's layers rebuild the face or react, so their saturation is unsure, and a real face may go on reacting.", "rev-vdW-DF2": 0.0, "r²SCAN+rVV10": 0.0, "optB88-vdW": 0.0, "RPBE": 0.0}], "agreement": {"margin": 25.0, "all methods but RPBE": {"on_each_member's_sign": {"agree": 0, "disagree": 0, "too_close_to_tell": 3}, "on_each_pair's_order": {"agree": 0, "disagree": 0, "too_close_to_tell": 3}}, "all methods": {"on_each_member's_sign": {"agree": 0, "disagree": 0, "too_close_to_tell": 3}, "on_each_pair's_order": {"agree": 0, "disagree": 0, "too_close_to_tell": 3}}, "r²SCAN+rVV10 against rev-vdW-DF2": {"on_each_member's_sign": {"agree": 0, "disagree": 0, "too_close_to_tell": 3}, "on_each_pair's_order": {"agree": 0, "disagree": 0, "too_close_to_tell": 3}, "mean_difference": 33.3, "mean_absolute_difference_as_percent_of_the_mean_size": null, "mean_absolute_difference_in_changes_between_members_as_percent_of_their_mean_size": null}, "optB88-vdW against rev-vdW-DF2": {"on_each_member's_sign": {"agree": 0, "disagree": 0, "too_close_to_tell": 3}, "on_each_pair's_order": {"agree": 0, "disagree": 0, "too_close_to_tell": 3}, "mean_difference": 0.0, "mean_absolute_difference_as_percent_of_the_mean_size": null, "mean_absolute_difference_in_changes_between_members_as_percent_of_their_mean_size": null}, "RPBE against rev-vdW-DF2": {"on_each_member's_sign": {"agree": 0, "disagree": 0, "too_close_to_tell": 3}, "on_each_pair's_order": {"agree": 0, "disagree": 0, "too_close_to_tell": 3}, "mean_difference": 0.0, "mean_absolute_difference_as_percent_of_the_mean_size": null, "mean_absolute_difference_in_changes_between_members_as_percent_of_their_mean_size": null}}}]}